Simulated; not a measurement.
{"formula": "Ba9SrTi10O30", "space_group": "P4", "property": "a calculation that gave no result", "of": "the electronic and static permittivities, Born charges and optical vibrations at Γ", "method": {"name": "the dielectric response, starting from the crystal as relaxed in PBE0", "program": "our DFT code", "in_general": "Perturbation theory gives the electronic permittivity and Born charges, without dispersion corrections. Where it can't take the ground state's functional, the crystal is relaxed in another. Harmonic vibrations give the ions' part. Against measurements, r²SCAN's electronic permittivity was typically 5% off (HSE06's 2%), at worst 31% high or 66% low, and the top frequency 3%. Across 120 crystals, r²SCAN's static permittivity was typically 4% off below 20, and 21% above. Our DFT code gives the electrons' response and force constants. A repeat uses VASP. Our own scripts take slopes where VASP gives only forces or Berry phases, impose symmetry and sum rules, find the modes, and apply Gonze and Lee's formulas.", "caveats": ["The real crystal has Ba and Sr at random. This is an ordered model of it, in a supercell of ten formula units."]}, "notes": ["Its times may leave out other runs that it had begun."], "structure": {"cell": {"a": 8.821, "c": 8.222}, "sites": [["Ba", "1a", 0, 0, 0], ["Ba", "4d", 0.1994, 0.4008, -0.0007], ["Ba", "4d", 0.1996, 0.4004, 0.5], ["Sr", "1a", 0, 0, 0.4895], ["Ti", "1b", 0.5, 0.5, 0.2409], ["Ti", "1b", 0.5, 0.5, 0.7399], ["Ti", "4d", 0.1, 0.7011, 0.2422], ["Ti", "4d", 0.0993, 0.7024, 0.7386], ["O", "1b", 0.5, 0.5, 0.0217], ["O", "1b", 0.5, 0.5, 0.5212], ["O", "2c", 0, 0.5, 0.2634], ["O", "2c", 0, 0.5, 0.7592], ["O", "4d", 0.0987, 0.1976, 0.2657], ["O", "4d", 0.0993, 0.1991, 0.7614], ["O", "4d", 0.0996, 0.701, 0.023], ["O", "4d", 0.0987, 0.7055, 0.5202], ["O", "4d", 0.3004, 0.601, 0.2626], ["O", "4d", 0.3, 0.6011, 0.7609]], "relaxed_in": "PBE0", "starting_structure": "a guess, made by putting Sr on some of the Ba sites of a supercell of BaTiO3"}, "notes_on_the_results": {"notes": ["It was stopped before it finished."]}, "run_times": {"this_calculation": ["Our DFT code, PBE0 DFPT Γ-point phonons with their ground state, unfinished (50 atoms, 8 k-points): 5.5 h on 16 vCPUs (AMD EPYC)."]}}